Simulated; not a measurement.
{"formula": "La3PdIn11", "space_group": "P4/mmm", "property": "plasma frequency and Fermi velocity", "method": {"name": "r²SCAN", "program": "The DFT code and BoltzTraP2 26.3.1", "known_error": "In our tests on 28 metals, its plasma frequencies missed the measured ones by 13% in the median and were mostly too high, most of all in the magnets Fe and FeSn, at 1.7 and 2.6 times the measured."}, "notes": ["BoltzTraP2 interpolated the bands from 2400 irreducible k-points. The sums over the Fermi surface are at 300 K, without spin–orbit coupling. The plasma frequency is Drude's, unscreened. All electrons are taken to have one mean free path λ, which isn't calculated. Correlations that make electrons heavier are left out."], "values": {"plasma_frequency_eV": 4.49, "rms_fermi_velocity_1e5_m_per_s": 6.64, "resistivity_times_mean_free_path_1e-16_ohm_m2": 17.6, "lowest_plasma_frequency_eV": 3.17, "highest_plasma_frequency_eV": 5.02, "resistivity_times_mean_free_path_along_best_axis_1e-16_ohm_m2": 14.4, "resistivity_times_mean_free_path_along_worst_axis_1e-16_ohm_m2": 31.6}, "structure": {"cell": {"a": 4.767, "c": 17.118}, "sites": [["La", "1a", 0, 0, 0], ["La", "2g", 0, 0, 0.2774], ["Pd", "1b", 0, 0, 0.5], ["In", "1c", 0.5, 0.5, 0], ["In", "2h", 0.5, 0.5, 0.2797], ["In", "4i", 0, 0.5, 0.1381], ["In", "4i", 0, 0.5, 0.4128]], "relaxed_in": "r²SCAN", "starting_structure": "a guess, made by putting other elements into another crystal's structure, and relaxing or resizing it with learned potentials"}, "ground_state": {"method": "r²SCAN", "program": "dft", "energy_above_hull_meV_per_atom": 1, "magnetic_order": "none"}, "notes_on_the_results": {"notes": ["The plasma frequency is 5.02 eV in the ab plane and 3.17 along c, with a root mean square of 4.49. On their own k-mesh, these sums have 0.45 states per eV and atom at the Fermi level.", "The resistivity times λ is 14.4 × 10⁻¹⁶ Ω m² in the ab plane and 31.6 along c, with a harmonic mean of 17.6."]}, "run_times": {"this_property": ["r²SCAN single point with band energies, 12 runs (15 atoms, 128 k-points): from 9 s (bands at 30 k-points) to 91 s (bands at 1,200 k-points) on 16 vCPUs, summing to 9.8 min.", "BoltzTraP2, band interpolation and Boltzmann transport, 6 runs (15 atoms, 8 bands): from 3 s (30 irreducible k-points) to 66 s (2,400 irreducible k-points) on 4 vCPUs (AMD EPYC), summing to 92 s.", "Together these used 2.7 vCPU-hours."]}}